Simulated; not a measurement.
{"formula": "Al2VO4(OH)3", "space_group": "C2/m", "property": "orbital make-up of the electronic states", "method": {"name": "r²SCAN, with Löwdin's projections of the states", "program": "our DFT code", "known_error": "In our tests on 61 crystals, our DFT code and VASP agreed within 0.05 eV on a centre and 1 point on a share nine times in ten, but another choice of orbitals often changes a share by 10 to 60% of itself, and typically moves a centre by 0.1 eV, or by 0.3 for an early metal's d and 0.7 for a metal's p."}, "notes": ["Our DFT code projects the states on free atoms' orbitals, made orthogonal by Löwdin's method, and our own script averages over energy, so counts and shares are approximate.", "A shell's centre is the mean energy of the middle 80% of its filled states, over all its element's atoms, and its marks are the means around their 10% and 90% points. Its count includes its share of the bonds, so a formally empty shell has one too.", "What a shell has below the lowest energy that is counted, as in the 2s bands of N, O and F, is left out, so its count can be short.", "Energies are from the valence-band top, and states are counted down to −12 eV. A shell may have gaps between its marks, so its centre is a mean and needn't be a level. Weight in a distant band can pull a mark far out, and the centre too.", "The shares of the highest filled and the lowest empty state are means over any states that are degenerate with them. Those within 0.3 eV can differ, since a flatter band nearby can outweigh that state.", "The rest of the states lies in shells that aren't named, such as most elements' outer s, or in no orbital, as between the atoms. Most metals' empty p shells aren't projected on, so their neighbours' counts and shares take in part of that weight.", "The remaining notes are on the crystal's structure and ground state.", "In our tests on thirteen oxides of pentavalent V, the gap in r²SCAN was from 13% narrower than the measured one to 30% wider, and more often wider."], "structure": {"cell": {"a": 13.687, "b": 8.287, "c": 5.25, "beta": 112.7}, "sites": [["Al", "4g", 0, 0.1912, 0], ["Al", "4i", 0.178, 0, 0.9582], ["V", "4i", 0.3464, 0, 0.6144], ["O", "4i", 0.0853, 0, 0.1841], ["O", "4i", 0.2404, 0, 0.7108], ["O", "4i", 0.2951, 0, 0.2608], ["O", "8j", 0.0796, 0.3312, 0.2744], ["O", "8j", 0.0988, 0.1765, 0.8337], ["H", "4i", 0.1292, 0, 0.3813], ["H", "8j", 0.0988, 0.2444, 0.6844]], "relaxed_in": "r²SCAN", "starting_structure": "a guess, made by putting other elements into another crystal's structure, and relaxing or resizing it with learned potentials"}, "values": {"filled_shells": {"Al 3p": {"electrons_per_atom": 0.7, "centre_eV": -3.69, "lower_mark_eV": -6.6, "upper_mark_eV": -1.8}, "V 3d": {"electrons_per_atom": 2.9, "centre_eV": -3.11, "lower_mark_eV": -4.6, "upper_mark_eV": -1.7}, "O 2p": {"electrons_per_atom": 5.0, "centre_eV": -2.5, "lower_mark_eV": -5.8, "upper_mark_eV": -0.5}, "H 1s": {"electrons_per_atom": 0.3, "centre_eV": -6.18, "lower_mark_eV": -7.8, "upper_mark_eV": -3.6}}, "shares_within_0.3_eV_of_the_valence_band_top_percent": {"O 2p": 98, "the rest": 1}, "shares_within_0.3_eV_of_the_conduction_band_bottom_percent": {"V 3d": 68, "O 2p": 26, "Al 3p": 2, "H 1s": 1, "the rest": 3}, "shares_of_the_highest_filled_state_percent": {"O 2p": 99, "the rest": 1}, "shares_of_the_lowest_empty_state_percent": {"V 3d": 69, "O 2p": 21, "Al 3p": 6, "H 1s": 1, "the rest": 3}}, "ground_state": {"method": "r²SCAN", "program": "our DFT code", "energy_above_hull_meV_per_atom": 0, "magnetic_order": "none"}, "run_times": {"this_property": ["Our DFT code, r²SCAN single point with density of states (26 atoms, 80 k-points, 768-point k-mesh for the density of states): 42 s on 16 vCPUs (Intel Xeon)."]}}